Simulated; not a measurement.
{"formula": "YCrS3", "space_group": "Pnma", "property": "a calculation that gave no result", "of": {"calculation": "magnetocrystalline anisotropy", "settings": {"functional": "r2SCAN", "self-consistent": false}}, "method": {"name": "magnetocrystalline anisotropy, for the crystal as relaxed in r²SCAN", "program": "dft"}, "notes": ["The remaining notes are on the crystal's structure and ground state.", "r²SCAN can choose the wrong magnetic order, or give one to a crystal that really has none."], "caution": "The crystal's structure or ground state is in some doubt; see the notes after the results.", "structure": {"cell": {"a": 7.621, "b": 3.707, "c": 12.871}, "sites": [["Y", "4c", 0.0897, 0.25, 0.1717], ["Cr", "4c", 0.3443, 0.25, 0.9502], ["S", "4c", 0.1929, 0.25, 0.7891], ["S", "4c", 0.3416, 0.25, 0.5079], ["S", "4c", 0.4852, 0.25, 0.1132]], "relaxed_in": "r²SCAN", "starting_structure": "a guess, made by putting other elements into another crystal's structure, and relaxing or resizing it with learned potentials"}, "ground_state": {"method": "r²SCAN", "program": "dft", "energy_above_hull_meV_per_atom": 32, "magnetic_order": "antiferromagnetic"}, "notes_on_the_results": {"notes": ["The anisotropy is not settled, since the spins' response to spin–orbit coupling comes out unstable. An unstable response may be the method's fault, or the calculated collinear order may be no minimum.", "The remaining notes are on the crystal's structure and ground state.", "Without a U, the gap in r²SCAN of a compound with moments on an open d shell can be several times too narrow."]}, "run_times": {"this_calculation": ["r²SCAN single point with force-theorem magnetic anisotropy, stopped by an error, 3 runs (20 atoms, 48 k-points, spin-polarised): 83 s to 2.3 min each on 16 vCPUs (AMD EPYC), summing to 5.2 min."]}}